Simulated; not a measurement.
{"film": "amorphous In–Ga–Zn oxide (In:Ga:Zn = 1:2:1)", "defect": "one F in place of an O", "series": "F atoms in place of O in amorphous In–Ga–Zn oxide (In:Ga:Zn = 1:2:1), from site to site", "method": "Plane-wave PAW DFT in our DFT code, at the one k-point (¼, ¼, ¼) and at the film's own fixed lattice. r²SCAN found the structures, with the middle of a smooth cutoff at 330 eV in the searches and then at 540 eV. HSE06, DD-PBE0 and HISS are single points at those structures, at 510 eV. DD-PBE0 has 1/ε∞ = 0.287 of exact exchange, by the film's calculated ε∞, and HISS is a double range-separated hybrid. An even number of electrons was relaxed without spin, and then tested for a lower magnetic state in r²SCAN, but not in the hybrids. \"HSE06, relaxed\" is no single point, but has each structure converged again in HSE06. At each charge DFT relaxed starting structures about the site. Where a first round of those gave a form of the wanted sort, with an even number of electrons, a learned potential proposed more. The lowest form of that sort was taken, which needn't be the lowest in the cell. Where hops were searched, it then settled, step by step, into any lower minimum that it reaches with its charge kept, either over less than 0.2 eV or, if that minimum is no hop away, by a way no higher than its lowest hop. The film wasn't annealed about it. At +1 it's the ion F⁻ at the chosen O's site, or within 2.5 Å of it. At −1, r²SCAN searched for a form that traps two further electrons on metals, of which one lies within 4.2 Å of that site or of the ion. Where there is none, or the level (+1/−1) lies over the conduction edge, it's a shallow donor as far as this search shows, and any such trap is at most metastable. Its starts had the ion at or beside its site, so that form and level are for an ion that has had no time to diffuse away. Parting into a neutral vacancy and a distant ion is often lower, and is estimated apart, where both were calculated. That adds the vacancy's formation energy to that of the added ion that is its cell's lowest in r²SCAN, with no interaction or barrier. Charge 0 wasn't searched, since all three traps of one electron that we tested gave it to the band in a larger cell. A hop moves the defect by over 1.5 Å, or changes which anions are bonded to each other. It keeps its charge all the way, and in r²SCAN has a barrier back of at least 0.15 eV. Ways on which the charge leaves for a band weren't aimed at, and don't count. A move of under 2.5 Å counts only if the ion both loses a metal and gains one. Changing places with an O was hardly searched. A hop may only cross the void that it's in, and leaving that can take several times as much, so the lowest doesn't show how mobile it is. Its hops were aimed at places between the film's atoms. Most leave its own site vacant, though an O may move in. Those by way of a second vacancy, which may be far lower, weren't searched. A hop's barrier is r²SCAN's highest saddle over the start, with no zero-point energy or correction for images. Where it has several, those within 0.1 eV of that one were tested too, and some lower ones, as where its prefactor is large. Its rate adds the waiting time over any of them that lengthens the wait by a quarter or more in some method. An untested one may still be the slowest. A rate is along that one way, and counts no time in any minimum but the start. A hop's end may fall further. A single hop may be undone, so these aren't the activation energies of diffusion. Climbing-image nudged elastic bands (NEBs) ran towards the likeliest neighbouring minima. A saddle was sought at each hump, and any that converged was relaxed down both sides, until saddles, or NEBs with no hump, joined the two ends, or a few rounds had run. The lowest hops found are given, with each sort of end in turn. Rates are from harmonic transition-state theory with quantum modes and no thermal expansion, times Skodje and Truhlar's tunnelling factor for a parabolic barrier. A prefactor is one saddle's rate divided by exp(−barrier/kT), so it includes the zero-point energy, which the barrier leaves out. Every method's rate has r²SCAN's prefactor, in which any other mode within 15 cm⁻¹ of zero counts as 15. The modes are the whole cell's, at the lower cutoff. Structures and charges are r²SCAN's. A way that was still unjoined after a few rounds of NEBs was dropped, unless those put it under every joined hop, in which case more were run. In, Ga and Zn count as bonded to O, F or N within 2.65, 2.35 and 2.5 Å, and to Cl within 0.35 more. Two anions are bonded within 2.1 Å, or 2.3 with Cl. A metal's count of O leaves out an added O₂. Its bond to O is broken or made if it passes that length by 0.15 Å on both sides.", "film's_making": "The film is modelled by 8 cubic, periodic and stoichiometric cells of 171 atoms, with no surface and no hydrogen of their own. A learned potential cooled each from a melt, at 10 K/ps from 1,900 to 700 K, at no pressure. r²SCAN relaxed the cells to zero pressure, though a cube keeps a shear stress of about 1 GPa, and aged them: it put a vacancy (neutral, and +2) or a proton at each O, or a hydride beside each metal atom, relaxed, undid that and relaxed again, and kept any form that was over 0.04 eV lower with no O–O or metal–metal bond. A wider search can still find lower ones. A sputtered or ALD film isn't made so, and its structure may differ.", "known_errors": "At 14 sites of seven such defects in two compositions, r²SCAN's search was repeated with about twice the starts and paths. Two, of F and Cl in an O's place, found lower starts and hadn't ended. Of the others' 14 lowest barriers, eight stayed within 0.05 eV, and six fell, by 3 to 23%, so a lower hop is often missed. Converged again in cells four times as large, in r²SCAN at the lower cutoff, 13 barriers moved by 0.06 eV (root mean square; 4% of their mean), and one of them by about 20%. Another, which moves 26 atoms, didn't converge there. At the same structures, 94 r²SCAN barriers, none of them O₂'s, differed in VASP by 0.05 eV (root mean square; 4% of their mean), and the oxide ion's by 9%. Against the RPA at the same structures, 131 barriers of F, Cl, N₂ and the oxide ion differed by 8% in r²SCAN, 4% in HSE06, 5% in DD-PBE0 and 14% in HISS (root mean squares, over their mean of 1.3 eV). These defects' prefactors weren't tested, and nor was the harmonic approximation.", "lab_check": "We know of no measured barrier or rate that is surely this defect's, so these values are unchecked.", "cell": {"atoms": "In18 Ga36 Zn18 O99", "side_Å": 13.02, "film's_density_g/cm³": 5.66}, "site": "cell 6, site 161 (InGaZn), an O that was chosen at random, apart from its cell's others", "charges": [{"charge": "+1", "start": {"it_is": "a fluoride ion", "its_anions": [{"atom": "F", "its_metals_(and_how_many_O_each_has)": "Ga at 1.87 Å (4 O), Zn at 2.04 Å (3 O)", "Bader_charge_e": -0.78}]}, "search": "18 relaxations at neighbouring places, 9 NEBs and 7 saddles, some of which may be the same", "hops": [{"hop": "F moves to another place", "its_move_Å": 4.36, "its_metals": {"kept": "none", "lost": "GaZn", "gained": "GaZn2"}, "from_its_site_at_the_start_and_the_end_Å": [0.4, 4.4], "an_O_ends_within_1_Å_of_where_it_was": false, "saddles_on_the_way": 3, "film's_change": {"furthest_move": "F by 4.36 Å", "move_over_0.5_Å": "1 F, 1 Zn and 1 Ga", "bonds_broken": "1 Zn–O", "bonds_made": "1 Ga–O"}, "saddle": {"its_unstable_mode_moves_most": "F", "its_anions": [{"atom": "F", "its_metals_(and_how_many_O_each_has)": "Zn at 2.01 Å (3 O), Ga at 2.02 Å (4 O)", "Bader_charge_e": -0.8}], "atoms_within_3.5_Å_of_the_moving_F_xyz": "F 0.00 0.00 0.00; Zn -0.26 -1.45 1.37; Ga -1.65 -0.37 -1.11; O -0.92 1.15 -1.90; O -1.79 -1.67 0.23; Ga 0.89 1.48 -1.85; O 2.05 1.63 -0.40; O 1.55 -1.90 1.30; Zn 3.23 0.12 -0.20; O -0.99 -0.81 3.11; O -1.58 -1.57 -2.59", "imaginary_wavenumber_cm⁻¹": 91}, "end": {"it_is": "a fluoride ion", "its_anions": [{"atom": "F", "its_metals_(and_how_many_O_each_has)": "Ga at 2.11 Å (4 O), Zn at 2.22 Å (3 O), Zn at 2.33 Å (4 O)", "Bader_charge_e": -0.81}]}, "end_over_the_start_eV": {"r²SCAN": 2.36, "HSE06": 2.41, "DD-PBE0": 2.4, "HISS": 2.41, "HSE06, relaxed": 2.41}, "barrier_eV": {"r²SCAN": 2.62, "HSE06": 2.65, "DD-PBE0": 2.65, "HISS": 2.67, "HSE06, relaxed": 2.66}, "barrier's_range_across_methods": {"eV": 0.05, "percent_of_their_mean": 2}, "zero-point_change_eV": 0.01, "rates": {"100 °C": {"prefactor_THz": 11.0, "log10_of_the_rate_per_second": {"r²SCAN": -22.4, "HSE06": -22.8, "DD-PBE0": -22.7, "HISS": -23.0, "HSE06, relaxed": -22.8}, "range_in_decades": 0.7}, "250 °C": {"prefactor_THz": 13.0, "log10_of_the_rate_per_second": {"r²SCAN": -12.2, "HSE06": -12.5, "DD-PBE0": -12.4, "HISS": -12.6, "HSE06, relaxed": -12.5}, "range_in_decades": 0.5}, "400 °C": {"prefactor_THz": 14.0, "log10_of_the_rate_per_second": {"r²SCAN": -6.5, "HSE06": -6.7, "DD-PBE0": -6.7, "HISS": -6.9, "HSE06, relaxed": -6.8}, "range_in_decades": 0.4}}}], "barriers_of_the_other_hops_that_were_found,_in_r²SCAN_at_the_lower_cutoff_eV": [2.71, 2.72, 3.59]}], "note_on_the_runs": "A run of rough relaxations has up to four, with the time of all and the steps of the longest.", "run_times": ["rough r²SCAN relaxations of a search, in our DFT code, 5 runs (171 atoms): 278 to 980 s each on 4 vCPUs (AMD EPYC, Intel Xeon).", "rough r²SCAN bands, with their saddles and descents, in our DFT code, 9 runs (171 atoms): 309 to 3,232 s each on 4 vCPUs (AMD EPYC, Intel Xeon).", "r²SCAN saddle search and single point, in our DFT code (171 atoms): 291 s on 8 vCPUs (AMD EPYC).", "single points in HSE06, DD-PBE0, HISS, with the search for lower states, in our DFT code, 2 runs (171 atoms): 685 to 2,562 s each on 16 vCPUs (AMD EPYC, Intel Xeon).", "HSE06 saddle search and single point, in our DFT code (171 atoms): 1,765 s on 16 vCPUs (Intel Xeon).", "r²SCAN relaxation and single point, in our DFT code (171 atoms): 418 s on 8 vCPUs (Intel Xeon).", "HSE06 relaxation and single point, in our DFT code (171 atoms): 512 s on 16 vCPUs (AMD EPYC).", "the whole cell's rough r²SCAN force constants, by finite differences, in our DFT code (171 atoms): 17,987 s on 4 vCPUs (AMD EPYC).", "the whole cell's rough r²SCAN force constants, by finite differences, in our DFT code (171 atoms): 208 s on one H100."]}